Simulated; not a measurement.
{"material": "Pa-3 RuTe₂(100) on I-42m Cu₂HgSiTe₄(001)", "family": "junctions of semiconductors and insulators", "design": {"substrate": "Cu2HgSiTe4", "film": "RuTe2", "fit": 1}, "method": "One abrupt interface between two stoichiometric slabs in vacuum, at 0 K, with the film strained to the substrate. Indices are on the axes of each space group's standard setting. Each crystal was relaxed beforehand in r²SCAN+rVV10 in VASP. The learned potential PET-MAD ranked its faces and endings, and with D3 chose the arrangement, and but for magnetic metals and some other magnets set the film's thinning and inner displacements and each slab's far face, which DFT holds as they are. r²SCAN+rVV10 in our DFT code (PAW, 480 eV, dipole correction) relaxed up to 6 Å on each side of the interface, and the same atoms of each slab alone, for up to three pairs of endings. The values are those of the pair with the highest work of separation less the cost of its two cuts, which is the potential's less what the bare slabs gain in DFT. Band edges are those of the unstrained bulk crystals in HSE06, plus any spin–orbit shift from r²SCAN in VASP, lined up by the atoms' potentials in each slab's middle, and followed to the interface along any field there.", "check_against_measurements": {"summary": "The valence offsets were compared with published measurements on 103 pairs, whatever face was measured, and the conduction offsets on 40, many of them derived from measured gaps. They were 0.91 and 0.93 eV off (root mean square). Half of the valence offsets were within 0.38 eV, but 19 missed by over 1 eV, and the worst by 3.9 eV. Sorted afterwards, those with a face that is said to be made neutral by a partly filled plane, or with a warning of a field, did no better than predicting no change, and those with a gap of over 6 eV were about 1.2 eV off. The work and the dipole are unchecked. About a fifth of the library was added after this comparison: most of its magnets, ordered alloys and semimetals, every crystal of over 24 atoms, and those with Pr, Nd or a noble gas.", "properties": {"valence offset": {"bar": "missed, with a mean error in a change of 0.92 eV, against a bar of 0.35 and 1.76 for predicting no change", "least_change_taken_as_resolved": "0.95 eV"}, "conduction offset": {"bar": "missed, with a mean error in a change of 0.70 eV, against a bar of 0.35 and 1.42 for predicting no change", "least_change_taken_as_resolved": "0.95 eV"}}}, "warnings": ["Spin–orbit coupling may close or invert Cu₂HgSiTe₄'s gap, which these edges don't allow for, so they may be out by a few tenths of an eV.", "Nothing tests how far the two crystals would react in time, or whether this interface could be grown. Other faces, endings or oxygen contents can give very different values."], "caution": "Some of these results are doubtful; see the notes after them.", "substrate": {"formula": "Cu2HgSiTe4", "space_group": "I-42m", "lattice_lengths_A": [6.121, 6.121, 11.793], "face": "(001)", "cells_in_the_ending": 1, "outer_planes_before_relaxing": "Cu, Te₂ at 1.4 Å, HgSi at 2.9 Å (the cut goes through a plane of Cu₂, and leaves it partly filled, with Cu)", "on_the_relaxed_bare_face": "each element's outermost atom lies at a depth of 0.0 Å for Cu, 0.0 Å for Te, 1.6 Å for Hg and 1.7 Å for Si", "hse06_gap_eV": 0.69, "r2scan_rvv10_gap_without_spin_orbit_coupling_eV": 0.3, "spin_orbit_coupling_included": true, "bare_ionisation_energy_eV": 4.79, "bare_electron_affinity_eV": 4.1}, "film": {"formula": "RuTe2", "space_group": "Pa-3", "lattice_lengths_A": [6.417, 6.417, 6.417], "face": "(100)", "cells_in_the_ending": 1, "outer_planes_before_relaxing": "Te₂, Ru₂ at 0.8 Å, Te₂ at 1.6 Å", "on_the_relaxed_bare_face": "each element's outermost atom lies at a depth of 0.0 Å for Te and 1.1 Å for Ru", "note": "The lattice lengths are the unstrained crystal's, and the bare levels the strained film's.", "hse06_gap_eV": 0.7, "r2scan_rvv10_gap_without_spin_orbit_coupling_eV": 0.26, "spin_orbit_coupling_included": true, "bare_ionisation_energy_eV": 5.58, "bare_electron_affinity_eV": 4.88}, "fit": "1 cell of RuTe₂(100) on 1 of Cu₂HgSiTe₄(001), with [001] along [100], in 37.5 Å² and 74 atoms; the film is strained by −4.6% and −4.6% in the plane and +2.5% along its normal", "values": {"valence_offset_eV": -0.42, "conduction_offset_eV": -0.41, "work_of_separation_J_per_m2": 0.77, "shortest_distance_across_A": 2.7, "interface_dipole_eV": 0.37, "alignment": "staggered (type II), with the lower conduction edge in RuTe₂ and the higher valence edge in Cu₂HgSiTe₄"}, "standard_errors": {"valence_offset_eV": 0.2, "conduction_offset_eV": 0.2, "interface_dipole_eV": 0.2}, "definitions": {"valence_offset_eV": "The film's valence edge less the substrate's.", "conduction_offset_eV": "The film's conduction edge less the substrate's.", "work_of_separation_J_per_m2": "The energy to part the interface into two relaxed slabs, with the film still strained.", "shortest_distance_across_A": "The shortest distance between an atom of the substrate and one of the film.", "interface_dipole_eV": "How far joining raises the film's levels against the substrate's, from where a common vacuum level puts them.", "standard_errors": "Rough allowances for tied endings, a field in a slab, charge in r²SCAN's bands or a semimetal's gap on the k-mesh. They aren't statistical, and leave out the method's own error."}, "search": ["the learned potential PET-MAD, with D3's dispersion, relaxed 32 placings, and has a work of separation of 0.67 J/m² for this one", "Cu₂HgSiTe₄ ends, before relaxing and in one cell of its face, in Cu, Te₂ at 1.4 Å, HgSi at 2.9 Å (the cut goes through a plane of Cu₂, and leaves it partly filled, with Cu)", "RuTe₂ ends, before relaxing and in one cell of its face, in Te₂, Ru₂ at 0.8 Å, Te₂ at 1.6 Å"], "other_endings": [], "bonding": "shortest distance across 2.70 Å (Te–Cu, the film's atom first); contacts within 1.17 times their covalent radii and 0.7 Å of both atoms' shortest: Te–Cu 8.0 per nm² at 2.70–3.13 Å, Ru–Cu 2.7 per nm² at 2.71 Å, Ru–Te 5.3 per nm² at 3.04–3.28 Å, Te–Te 2.7 per nm² at 3.20 Å", "structure": {"cell_A": [[6.121, 0.0, 0.0], [0.0, 6.121, 0.0], [0.0, 0.0, 60.48]], "symbols": "Cu Te Te Hg Si Te Te Cu Cu Te Te Hg Si Te Te Cu Cu Te Te Hg Si Te Te Cu Cu Te Te Hg Si Te Te Cu Te Te Ru Ru Te Te Te Te Ru Ru Te Te Te Te Ru Ru Te Te Te Te Ru Ru Te Te Te Te Ru Ru Te Te Te Te Ru Ru Te Te Te Te Ru Ru Te Te", "substrate_atoms": 32, "positions_from_the_learned_potential_A": [[3.06, 0.05, 7.77], [1.2, 4.62, 7.8], [4.97, 1.53, 7.8], [3.05, 3.05, 9.3], [6.12, 6.12, 9.46], [4.69, 4.71, 11.02], [1.43, 1.41, 11.02], [6.12, 3.06, 12.37], [3.06, 6.12, 12.37], [4.46, 1.66, 13.72], [1.66, 4.46, 13.72], [0.0, 0.0, 15.32], [3.06, 3.06, 15.32], [1.66, 1.66, 16.92], [4.46, 4.46, 16.92], [3.06, 0.0, 18.27], [0.0, 3.06, 18.27], [1.4, 4.72, 19.62], [4.72, 1.4, 19.62], [3.06, 3.06, 21.21], [0.0, 0.0, 21.21], [4.72, 4.72, 22.81], [1.4, 1.4, 22.81], [6.12, 3.06, 24.16], [3.06, 6.12, 24.16], [4.49, 1.64, 25.51], [1.64, 4.48, 25.53], [6.12, 0.01, 27.21], [3.07, 3.04, 27.06], [1.72, 1.67, 28.71], [4.28, 4.54, 28.71], [0.37, 3.63, 29.45], [6.1, 3.9, 52.71], [3.04, 2.29, 52.71], [0.79, 1.63, 51.59], [3.85, 4.56, 51.59], [1.52, 5.38, 50.91], [4.59, 0.81, 50.91], [4.59, 3.85, 49.31], [1.53, 2.34, 49.31], [3.79, 1.56, 48.45], [0.73, 4.62, 48.45], [3.03, 5.38, 47.58], [6.09, 0.81, 47.58], [6.09, 3.87, 46.04], [3.03, 2.32, 46.04], [0.73, 1.56, 45.17], [3.8, 4.63, 45.16], [1.5, 5.39, 44.29], [4.56, 0.81, 44.29], [4.57, 3.87, 42.75], [1.5, 2.33, 42.75], [3.79, 1.56, 41.88], [0.74, 4.63, 41.88], [3.03, 5.38, 41.0], [6.09, 0.81, 41.0], [6.09, 3.87, 39.46], [3.03, 2.32, 39.46], [0.73, 1.56, 38.59], [3.8, 4.63, 38.59], [1.5, 5.39, 37.71], [4.56, 0.81, 37.71], [4.56, 3.87, 36.18], [1.5, 2.33, 36.18], [3.8, 1.56, 35.3], [0.74, 4.63, 35.31], [3.01, 5.4, 34.43], [6.07, 0.79, 34.44], [6.05, 3.86, 32.91], [3.0, 2.32, 32.87], [0.68, 1.52, 32.13], [3.74, 4.66, 32.12], [1.46, 5.31, 31.11], [4.55, 0.86, 31.11]], "relaxed_positions_A": [[3.06, 0.05, 7.77], [1.2, 4.62, 7.8], [4.97, 1.53, 7.8], [3.05, 3.05, 9.3], [6.12, 6.12, 9.46], [4.69, 4.71, 11.02], [1.43, 1.41, 11.02], [6.12, 3.06, 12.37], [3.06, 6.12, 12.37], [4.46, 1.66, 13.72], [1.66, 4.46, 13.72], [0.0, 0.0, 15.32], [3.06, 3.06, 15.32], [1.66, 1.66, 16.92], [4.46, 4.46, 16.92], [3.06, 0.0, 18.27], [0.0, 3.06, 18.27], [1.4, 4.72, 19.62], [4.72, 1.4, 19.62], [3.06, 3.06, 21.21], [0.0, 0.0, 21.21], [4.72, 4.72, 22.81], [1.4, 1.4, 22.81], [6.12, 3.06, 24.16], [3.06, 6.12, 24.16], [4.42, 1.68, 25.5], [1.6, 4.53, 25.56], [5.98, 0.07, 27.21], [3.01, 3.08, 27.1], [1.77, 1.53, 28.69], [4.42, 4.38, 28.79], [0.3, 3.24, 29.75], [6.2, 3.94, 52.42], [3.14, 2.33, 52.42], [0.9, 1.67, 51.3], [3.96, 4.6, 51.3], [1.63, 5.42, 50.62], [4.69, 0.85, 50.62], [4.69, 3.88, 49.02], [1.63, 2.38, 49.02], [3.9, 1.6, 48.16], [0.84, 4.66, 48.16], [3.13, 5.42, 47.29], [6.19, 0.84, 47.29], [6.2, 3.9, 45.75], [3.13, 2.36, 45.75], [0.84, 1.6, 44.88], [3.9, 4.67, 44.87], [1.61, 5.43, 44.0], [4.67, 0.84, 44.0], [4.67, 3.91, 42.46], [1.6, 2.37, 42.46], [3.9, 1.6, 41.59], [0.84, 4.67, 41.59], [3.13, 5.42, 40.71], [6.19, 0.84, 40.71], [6.2, 3.9, 39.17], [3.13, 2.36, 39.17], [0.84, 1.6, 38.3], [3.9, 4.67, 38.3], [1.61, 5.43, 37.42], [4.67, 0.84, 37.42], [4.66, 3.91, 35.89], [1.6, 2.36, 35.89], [3.9, 1.6, 35.01], [0.84, 4.66, 35.03], [3.13, 5.42, 34.12], [6.18, 0.84, 34.15], [6.15, 3.88, 32.65], [3.11, 2.36, 32.58], [0.8, 1.57, 31.82], [3.87, 4.68, 31.76], [1.56, 5.33, 30.89], [4.67, 0.89, 30.85]], "largest_force_eV_per_A": 0.078}, "notes_on_the_results": {"known_limit": "Our DFT code often warns that a k-mesh, which is shifted off Γ, lacks the crystal's symmetry. For 107 bulk crystals with that warning, the HSE06 gaps were within 0.1 eV of VASP's. Its effect on the slabs is untested. ", "warnings": ["Cu₂HgSiTe₄'s bare levels, and so the dipole, are those of its partly filled plane, and may be far from a real surface's. So may the line-up, where the crystals hardly bond.", "In r²SCAN's narrower gaps the two crystals' bands overlap, so charge that passes between them may make the offsets too small.", "Alone, the slab of Cu₂HgSiTe₄ has rearranged, moving an atom of Cu by 1.3 Å. Its bare levels are that slab's, and the work is measured against it."]}, "run_times": ["structure search with the learned potential PET-MAD and D3 (74 atoms): 125 s on 16 vCPUs (AMD EPYC).", "r²SCAN+rVV10 potentials and edges of a bulk crystal in our DFT code, 2 runs (8 to 12 atoms): 9 to 10 s each on 16 vCPUs (AMD EPYC).", "HSE06 band edges of a bulk crystal in our DFT code, 2 runs (8 to 12 atoms): 16 to 24 s each on 16 vCPUs (AMD EPYC, Intel Xeon).", "r²SCAN+rVV10 relaxation of a slab in our DFT code, 3 runs (32 to 74 atoms): 106 to 1,108 s each on 16 vCPUs (Intel Xeon).", "r²SCAN+rVV10 single point of a slab in our DFT code, 3 runs (32 to 74 atoms): 28 to 228 s each on 16 vCPUs (AMD EPYC, Intel Xeon)."]}